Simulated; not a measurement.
{"formula": "Sc8CoAl3", "space_group": "P6_3mc", "property": "altermagnetism and spin splitting", "method": {"name": "r²SCAN", "program": "dft", "known_error": "Its classing of a given order agreed with a second analysis for all 137 antiferromagnets in our tests, so it is as sure as the calculated order and structure."}, "caution": "The crystal's structure or ground state is in some doubt; see the notes after the results.", "structure": {"cell": {"a": 9.549, "c": 6.285}, "sites": [["Sc", "2a", 0, 0, 0], ["Sc", "2b", "1/3", "2/3", 0.1101], ["Sc", "6c", 0.1765, 0.8235, 0.7724], ["Sc", "6c", 0.4717, 0.5283, 0.4894], ["Co", "2b", "1/3", "2/3", 0.7072], ["Al", "6c", 0.1631, 0.8369, 0.2493]], "relaxed_in": "r²SCAN", "starting_structure": "a guess, made by putting other elements into another crystal's structure, and relaxing or resizing it with learned potentials"}, "values": {"is_altermagnet": false, "largest_spin_moment_within_a_sphere_μB": 0.78, "best_other_order_less_best_altermagnet_meV_per_magnetic_atom": -4.8}, "ground_state": {"method": "r²SCAN", "program": "dft", "energy_above_hull_meV_per_atom": 0, "magnetic_order": "antiferromagnetic", "kind_of_order_is_decided_in_this_method": false}, "notes_on_the_results": {"notes": ["In the calculated order, spins are opposed in all of the Co–Co pairs at 6.28 Å and in half at 6.35 Å. The real crystal's pattern can be another.", "It isn't an altermagnet, since a translation takes one spin's atoms to the other's, which makes the two spins' bands the same at every k-point. Of the orders that were searched, the best altermagnet lies 4.8 meV per Co higher. That compares the best order of each sort on the structure and k-points of the search's rougher runs, and so leaves out what each gains by relaxing.", "The remaining notes are on the crystal's structure and ground state.", "The magnetic order is undecided, since the lowest states are too close to rank with confidence. DFT often gives a metal weak moments that the real one lacks, so this one's may not be real."]}}